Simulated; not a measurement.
{"series": "Light impurities in Ti₂AlC, at C vacancies", "what_changes": "the guest", "about": "These values are gathered from the members' own records, and the series may have further members that aren't given here. A pair of members is compared in the methods that have both. The methods disagree on it if two put it in opposite orders, each by more than any stated margin, and it's otherwise too close to tell if one is within that margin. Signs are counted likewise. A percentage is null where the mean size is within the margin. Agreement between methods doesn't show that they're right.", "quantities": [{"quantity": "the static solution energy from the guest's element, with the removed atom going to its own pure element, in eV", "methods_and_checks": ["Calculated in VASP, in an ideal crystal, at r²SCAN's structures, which began from learned potentials' searches. The other methods are single points. We found no sound measurement for this sort of guest and host, so these values are unchecked."], "members": [{"member": "H", "note": "The guest's element is taken as H₂ gas.", "r²SCAN": 2.65, "r²SCAN+rVV10": 2.62, "PBEsol": 2.29, "RPBE": 2.48}, {"member": "He", "note": "The guest's element is taken as He gas.", "r²SCAN": 5.67, "r²SCAN+rVV10": 5.66, "PBEsol": 5.23, "RPBE": 5.44}, {"member": "B", "note": "The guest's element is taken as α-rhombohedral B.", "r²SCAN": 1.58, "r²SCAN+rVV10": 1.58, "PBEsol": 1.54, "RPBE": 1.43}, {"member": "N", "note": "The guest's element is taken as N₂ gas.", "r²SCAN": -2.08, "r²SCAN+rVV10": -2.24, "PBEsol": -2.32, "RPBE": -1.52}, {"member": "O", "note": "The guest's element is taken as O₂ gas.", "r²SCAN": -3.63, "r²SCAN+rVV10": -3.78, "PBEsol": -3.77, "RPBE": -3.0}, {"member": "F", "note": "The guest's element is taken as F₂ gas.", "r²SCAN": -1.26, "r²SCAN+rVV10": -1.37, "PBEsol": -1.22, "RPBE": -0.75}, {"member": "P", "note": "The guest's element is taken as P₂ gas, which is not its standard state.", "r²SCAN": 0.21, "r²SCAN+rVV10": 0.03, "PBEsol": -0.18, "RPBE": 0.42}, {"member": "S", "note": "The guest's element is taken as S₂ gas, which is not its standard state.", "r²SCAN": -0.46, "r²SCAN+rVV10": -0.67, "PBEsol": -0.95, "RPBE": -0.17}, {"member": "Cl", "note": "The guest's element is taken as Cl₂ gas.", "r²SCAN": 1.67, "r²SCAN+rVV10": 1.46, "PBEsol": 1.2, "RPBE": 2.05}, {"member": "Ar", "note": "The guest's element is taken as Ar gas.", "r²SCAN": 8.81, "r²SCAN+rVV10": 8.6, "PBEsol": 8.01, "RPBE": 9.0}, {"member": "I", "note": "The guest's element is taken as I₂ gas, which is not its standard state. In the lowest interstitial at least one of the host's atoms has left its own site, which may take a high barrier. The values assume that such an atom stays near, though it may go off altogether and leave the guest with a vacancy. That vacancy isn't a plain one: with the guest a host atom leaves its site. The guest is hardly bound, or repelled, at the places tried near that vacancy, and one further off may bind it more. Its own record lists a doubt.", "r²SCAN": 4.86, "r²SCAN+rVV10": 4.6, "PBEsol": 4.21, "RPBE": 4.87}], "agreement": {"margin": 0.03, "all methods": {"on_each_member's_sign": {"agree": 10, "disagree": 1}, "on_each_pair's_order": {"agree": 54, "disagree": 1}}, "r²SCAN+rVV10 against r²SCAN": {"on_each_member's_sign": {"agree": 10, "disagree": 0, "too_close_to_tell": 1}, "on_each_pair's_order": {"agree": 54, "disagree": 1}, "mean_difference": -0.139, "mean_absolute_difference_as_percent_of_the_mean_size": 4.7, "mean_absolute_difference_in_changes_between_members_as_percent_of_their_mean_size": 2.4}, "PBEsol against r²SCAN": {"on_each_member's_sign": {"agree": 10, "disagree": 1}, "on_each_pair's_order": {"agree": 54, "disagree": 1}, "mean_difference": -0.362, "mean_absolute_difference_as_percent_of_the_mean_size": 12.3, "mean_absolute_difference_in_changes_between_members_as_percent_of_their_mean_size": 6.9}, "RPBE against r²SCAN": {"on_each_member's_sign": {"agree": 11, "disagree": 0}, "on_each_pair's_order": {"agree": 55, "disagree": 0}, "mean_difference": 0.203, "mean_absolute_difference_as_percent_of_the_mean_size": 10.1, "mean_absolute_difference_in_changes_between_members_as_percent_of_their_mean_size": 8.4}}}, {"quantity": "the static binding energy of an interstitial guest to the vacancy, positive where they attract, in eV", "methods_and_checks": ["Calculated in VASP, in an ideal crystal, at r²SCAN's structures, which began from learned potentials' searches. The other methods are single points. We found no sound measurement for this sort of guest and host, so these values are unchecked."], "members": [{"member": "H", "r²SCAN": 0.42, "r²SCAN+rVV10": 0.43, "PBEsol": 0.43, "RPBE": 0.4}, {"member": "He", "r²SCAN": 0.17, "r²SCAN+rVV10": 0.19, "PBEsol": 0.33, "RPBE": 0.11}, {"member": "B", "r²SCAN": 2.05, "r²SCAN+rVV10": 2.0, "PBEsol": 1.91, "RPBE": 1.95}, {"member": "N", "r²SCAN": 4.01, "r²SCAN+rVV10": 4.06, "PBEsol": 4.07, "RPBE": 3.71}, {"member": "O", "r²SCAN": 2.97, "r²SCAN+rVV10": 3.01, "PBEsol": 3.04, "RPBE": 2.71}, {"member": "F", "r²SCAN": 1.43, "r²SCAN+rVV10": 1.46, "PBEsol": 1.4, "RPBE": 1.17}, {"member": "P", "r²SCAN": 1.75, "r²SCAN+rVV10": 1.71, "PBEsol": 1.69, "RPBE": 1.68}, {"member": "S", "r²SCAN": 3.21, "r²SCAN+rVV10": 3.24, "PBEsol": 3.24, "RPBE": 2.93}, {"member": "Cl", "r²SCAN": 2.43, "r²SCAN+rVV10": 2.48, "PBEsol": 2.55, "RPBE": 2.12}, {"member": "Ar", "r²SCAN": 0.39, "r²SCAN+rVV10": 0.46, "PBEsol": 0.65, "RPBE": 0.1}, {"member": "I", "note": "In the lowest interstitial at least one of the host's atoms has left its own site, which may take a high barrier. The values assume that such an atom stays near, though it may go off altogether and leave the guest with a vacancy. That vacancy isn't a plain one: with the guest a host atom leaves its site. The guest is hardly bound, or repelled, at the places tried near that vacancy, and one further off may bind it more. Its own record lists a doubt.", "r²SCAN": 0.0, "r²SCAN+rVV10": -0.01, "PBEsol": -0.03, "RPBE": -0.02}], "agreement": {"margin": 0.03, "all methods": {"on_each_member's_sign": {"agree": 10, "disagree": 0, "too_close_to_tell": 1}, "on_each_pair's_order": {"agree": 53, "disagree": 1, "too_close_to_tell": 1}}, "r²SCAN+rVV10 against r²SCAN": {"on_each_member's_sign": {"agree": 10, "disagree": 0, "too_close_to_tell": 1}, "on_each_pair's_order": {"agree": 54, "disagree": 0, "too_close_to_tell": 1}, "mean_difference": 0.0182, "mean_absolute_difference_as_percent_of_the_mean_size": 2.1, "mean_absolute_difference_in_changes_between_members_as_percent_of_their_mean_size": 2.7}, "PBEsol against r²SCAN": {"on_each_member's_sign": {"agree": 10, "disagree": 0, "too_close_to_tell": 1}, "on_each_pair's_order": {"agree": 54, "disagree": 0, "too_close_to_tell": 1}, "mean_difference": 0.0409, "mean_absolute_difference_as_percent_of_the_mean_size": 5.2, "mean_absolute_difference_in_changes_between_members_as_percent_of_their_mean_size": 8.0}, "RPBE against r²SCAN": {"on_each_member's_sign": {"agree": 10, "disagree": 0, "too_close_to_tell": 1}, "on_each_pair's_order": {"agree": 53, "disagree": 0, "too_close_to_tell": 2}, "mean_difference": -0.179, "mean_absolute_difference_as_percent_of_the_mean_size": 10.5, "mean_absolute_difference_in_changes_between_members_as_percent_of_their_mean_size": 8.6}}}]}